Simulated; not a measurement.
{"series": "Local modes of Li_Ga–Mn_Ga in wurtzite GaN, by charge", "what_changes": "the charge", "about": "These values are gathered from the members' own records, and the series may have further members that aren't given here. A pair of members is compared in the methods that have both. The methods disagree on it if two put it in opposite orders, each by more than any stated margin, and it's otherwise too close to tell if one is within that margin. Signs are counted likewise. A percentage is null where the mean size is within the margin. Agreement between methods doesn't show that they're right.", "quantities": [{"quantity": "the harmonic wavenumber of the highest local vibrational mode of the defect's light atoms and their neighbours, in cm⁻¹", "methods_and_checks": ["Plane-wave PAW DFT in VASP, by finite displacements, in cells of 64 to 224 sites. Each method relaxes the defect itself, on one fixed lattice. A mode counts as local only outside the host's phonon bands, so a defect with none may still vibrate faster than one whose mode lies in a gap between them. Another method's value is for the mode that is highest in r²SCAN, though it may not be that method's own highest. It's r²SCAN's value times their ratio, which may be from a smaller cell or fewer k-points. A small v is a vacancy. For modes of heavier atoms, r²SCAN passed a check against 45 measured lines in semiconductors, with none in an oxide. It found no mode for one. Its harmonic values of the rest were 2.0% off on average and 9% at worst, and its changes between defects in one host were 8% off, with the right sign in 269 of the 270 that were over 3%. HSE06 was about 2% off, and PBEsol and RPBE 3 to 4% too low."], "members": [{"member": "-2", "note": "In r²SCAN it lies 1% above the host's phonon bands, but so near them that the longest longitudinal optical waves, which the cell lacks, may reach it. It's mostly a motion of the atoms about the light ones.", "r²SCAN": 751.0, "HSE06": 756.0, "PBEsol": 728.0, "RPBE": 731.0}, {"member": "-1", "note": "In r²SCAN it lies 3% above the host's phonon bands, but so near them that the longest longitudinal optical waves, which the cell lacks, may reach it. It's mostly a motion of the atoms about the light ones.", "r²SCAN": 765.0, "HSE06": 769.0, "PBEsol": 761.0, "RPBE": 759.0}, {"member": "0", "note": "In r²SCAN it lies 7% above the host's phonon bands. It's mostly a motion of the atoms about the light ones.", "r²SCAN": 794.0, "HSE06": 798.0, "PBEsol": 787.0, "RPBE": 781.0}], "agreement": {"margin": 10.0, "all methods": {"on_each_member's_sign": {"agree": 3, "disagree": 0}, "on_each_pair's_order": {"agree": 3, "disagree": 0}}, "HSE06 against r²SCAN": {"on_each_member's_sign": {"agree": 3, "disagree": 0}, "on_each_pair's_order": {"agree": 3, "disagree": 0}, "mean_difference": 4.33, "mean_absolute_difference_as_percent_of_the_mean_size": 0.6, "mean_absolute_difference_in_changes_between_members_as_percent_of_their_mean_size": 2.3}, "PBEsol against r²SCAN": {"on_each_member's_sign": {"agree": 3, "disagree": 0}, "on_each_pair's_order": {"agree": 3, "disagree": 0}, "mean_difference": -11.3, "mean_absolute_difference_as_percent_of_the_mean_size": 1.5, "mean_absolute_difference_in_changes_between_members_as_percent_of_their_mean_size": 44.2}, "RPBE against r²SCAN": {"on_each_member's_sign": {"agree": 3, "disagree": 0}, "on_each_pair's_order": {"agree": 3, "disagree": 0}, "mean_difference": -13.0, "mean_absolute_difference_as_percent_of_the_mean_size": 1.7, "mean_absolute_difference_in_changes_between_members_as_percent_of_their_mean_size": 32.6}}}]}